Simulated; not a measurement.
{"formula": "InZr2(PO4)3", "space_group": "R-3c", "property": "elastic stiffness", "method": {"name": "r²SCAN, from the stresses under strains of about 1% with the atoms relaxed, at 0 K", "program": "dft", "known_error": "In our tests of r²SCAN on semiconductors and insulators without moments, the bulk modulus was typically 6% from the measured one (167 crystals), and the shear modulus 4%, mostly too high (57)."}, "notes": ["The constants are the independent ones, in Voigt's notation, with x along a and y in the plane of a and b.", "The first three moduli are a polycrystal's, as Hill's means of Reuss's and Voigt's bounds, and they give the sound speeds and the Debye temperature. The hydrostatic bulk modulus is a single crystal's, in the limit of zero pressure. The minimum conductivity is Cahill's estimate of what vibrations alone would carry in the same solid fully disordered, at high temperature, and isn't the crystal's.", "An elastically stable crystal can still have unstable vibrations.", "The remaining notes are on the crystal's structure and ground state.", "The gap in r²SCAN is typically 20 to 30% too narrow, by our tests."], "values": {"bulk_modulus_GPa": 125, "shear_modulus_GPa": 49.7, "young_modulus_GPa": 132, "poisson_ratio": 0.32, "elastically_stable": true, "elastic_constants_GPa": {"C11": 173, "C12": 88.8, "C13": 105, "C33": 189, "C44": 72.2, "C14": -13.1}, "density_g_per_cm3": 3.6, "hydrostatic_bulk_modulus_GPa": 125, "bulk_modulus_bounds_GPa": [125, 126], "shear_modulus_bounds_GPa": [46.5, 52.9], "universal_anisotropy_index": 0.71, "bulk_over_shear_modulus": 2.52, "young_moduli_along_x_y_z_GPa": [102, 102, 104], "linear_compressibilities_along_x_y_z_per_TPa": [3.07, 3.07, 1.87], "longitudinal_sound_speed_km_per_s": 7.3, "transverse_sound_speed_km_per_s": 3.72, "mean_sound_speed_km_per_s": 4.16, "debye_temperature_K": 504, "minimum_lattice_thermal_conductivity_W_per_m_K": 1.4}, "structure": {"cell": {"a": 8.738, "c": 24.357}, "sites": [["In", "6b", 0, 0, 0], ["Zr", "12c", 0, 0, 0.1506], ["P", "18e", 0.2858, 0, 0.25], ["O", "36f", 0.0261, 0.2005, 0.9019], ["O", "36f", 0.0491, 0.2122, 0.2002]], "relaxed_in": "r²SCAN", "starting_structure": "a guess, made by putting other elements into another crystal's structure, and relaxing or resizing it with learned potentials"}, "ground_state": {"method": "r²SCAN", "program": "dft", "energy_above_hull_meV_per_atom": 0, "magnetic_order": "none"}, "run_times": {"this_property": ["r²SCAN relaxation in a fixed cell for the elastic constants, 5 runs (36 atoms, 50 k-points): from 9 s (1 step) to 74 s (6 steps) on 16 vCPUs, summing to 3.1 min."]}}